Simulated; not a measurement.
{"material": "P4/nmm CaHCl(001) on Cmcm SnSe(010)", "family": "junctions of semiconductors and insulators", "design": {"substrate": "SnSe Cmcm", "film": "CaHCl", "fit": 1}, "method": "One abrupt interface between two stoichiometric slabs in vacuum, at 0 K, with the film strained to the substrate. Indices are on the axes of each space group's standard setting. Each crystal was relaxed beforehand in r²SCAN+rVV10 in VASP. The learned potential PET-MAD ranked its faces and endings, and with D3 chose the arrangement, and but for magnetic metals and some other magnets set the film's thinning and inner displacements and each slab's far face, which DFT holds as they are. r²SCAN+rVV10 in our DFT code (PAW, 480 eV, dipole correction) relaxed up to 6 Å on each side of the interface, and the same atoms of each slab alone, for up to three pairs of endings. The values are those of the pair with the highest work of separation less the cost of its two cuts, which is the potential's less what the bare slabs gain in DFT. Band edges are those of the unstrained bulk crystals in HSE06, plus any spin–orbit shift from r²SCAN in VASP, lined up by the atoms' potentials in each slab's middle, and followed to the interface along any field there.", "check_against_measurements": {"summary": "The valence offsets were compared with published measurements on 103 pairs, whatever face was measured, and the conduction offsets on 40, many of them derived from measured gaps. They were 0.91 and 0.93 eV off (root mean square). Half of the valence offsets were within 0.38 eV, but 19 missed by over 1 eV, and the worst by 3.9 eV. Sorted afterwards, those with a face that is said to be made neutral by a partly filled plane, or with a warning of a field, did no better than predicting no change, and those with a gap of over 6 eV were about 1.2 eV off. The work and the dipole are unchecked. About a fifth of the library was added after this comparison: most of its magnets, ordered alloys and semimetals, every crystal of over 24 atoms, and those with Pr, Nd or a noble gas.", "properties": {"valence offset": {"bar": "missed, with a mean error in a change of 0.92 eV, against a bar of 0.35 and 1.76 for predicting no change", "least_change_taken_as_resolved": "0.95 eV"}, "conduction offset": {"bar": "missed, with a mean error in a change of 0.70 eV, against a bar of 0.35 and 1.42 for predicting no change", "least_change_taken_as_resolved": "0.95 eV"}}}, "known_limit": "Our DFT code often warns that a k-mesh, which is shifted off Γ, lacks the crystal's symmetry. For 107 bulk crystals with that warning, the HSE06 gaps were within 0.1 eV of VASP's. Its effect on the slabs is untested.", "warnings": ["Nothing tests how far the two crystals would react in time, or whether this interface could be grown. Other faces, endings or oxygen contents can give very different values."], "substrate": {"formula": "SnSe", "space_group": "Cmcm", "lattice_lengths_A": [4.255, 11.738, 4.228], "face": "(010)", "cells_in_the_ending": 1, "outer_planes_before_relaxing": "SnSe, SnSe at 2.8 Å", "on_the_relaxed_bare_face": "each element's outermost atom lies at a depth of 0.0 Å for Sn and 0.3 Å for Se", "hse06_gap_eV": 0.49, "r2scan_rvv10_gap_without_spin_orbit_coupling_eV": 0.32, "spin_orbit_coupling_included": true, "bare_ionisation_energy_eV": 4.46, "bare_electron_affinity_eV": 3.97}, "film": {"formula": "CaHCl", "space_group": "P4/nmm", "lattice_lengths_A": [3.808, 3.808, 6.808], "face": "(001)", "cells_in_the_ending": 1, "outer_planes_before_relaxing": "Cl, Ca at 1.1 Å, H₂ at 2.4 Å", "on_the_relaxed_bare_face": "each element's outermost atom lies at a depth of 0.0 Å for Cl, 1.2 Å for Ca and 2.5 Å for H", "note": "The lattice lengths are the unstrained crystal's, and the bare levels the strained film's.", "hse06_gap_eV": 4.92, "r2scan_rvv10_gap_without_spin_orbit_coupling_eV": 4.17, "spin_orbit_coupling_included": false, "bare_ionisation_energy_eV": 7.15, "bare_electron_affinity_eV": 2.23}, "fit": "5 cells of CaHCl(001) on 4 of SnSe(010), with [2-10] along [001], in 72.0 Å² and 154 atoms; the film is strained by −0.1% and −0.7% in the plane and +0.7% along its normal", "values": {"valence_offset_eV": -2.8, "conduction_offset_eV": 1.63, "work_of_separation_J_per_m2": 0.25, "shortest_distance_across_A": 3.42, "interface_dipole_eV": -0.11, "alignment": "straddling (type I), with the lower conduction edge in SnSe and the higher valence edge in SnSe"}, "standard_errors": {}, "definitions": {"valence_offset_eV": "The film's valence edge less the substrate's.", "conduction_offset_eV": "The film's conduction edge less the substrate's.", "work_of_separation_J_per_m2": "The energy to part the interface into two relaxed slabs, with the film still strained.", "shortest_distance_across_A": "The shortest distance between an atom of the substrate and one of the film.", "interface_dipole_eV": "How far joining raises the film's levels against the substrate's, from where a common vacuum level puts them."}, "search": ["the learned potential PET-MAD, with D3's dispersion, relaxed 32 placings, and has a work of separation of 0.22 J/m² for this one", "SnSe ends, before relaxing and in one cell of its face, in SnSe, SnSe at 2.8 Å", "CaHCl ends, before relaxing and in one cell of its face, in Cl, Ca at 1.1 Å, H₂ at 2.4 Å"], "other_endings": [], "bonding": "shortest distance across 3.42 Å (Cl–Sn, the film's atom first); contacts within 1.17 times their covalent radii and 0.7 Å of both atoms' shortest: none", "structure": {"cell_A": [[8.457, 0.0, 0.0], [0.0, 8.51, 0.0], [0.0, 0.0, 56.0]], "symbols": "Sn Se Se Sn Sn Se Se Sn Sn Se Se Sn Sn Se Se Sn Sn Se Se Sn Sn Se Se Sn Sn Se Se Sn Sn Se Se Sn Sn Se Se Sn Sn Se Se Sn Sn Se Se Sn Sn Se Se Sn Sn Se Se Sn Sn Se Se Sn Sn Se Se Sn Sn Se Se Sn Cl Ca H H Ca Cl Cl Ca H H Ca Cl Cl Ca H H Ca Cl Cl Ca H H Ca Cl Cl Ca H H Ca Cl Cl Ca H H Ca Cl Cl Ca H H Ca Cl Cl Ca H H Ca Cl Cl Ca H H Ca Cl Cl Ca H H Ca Cl Cl Ca H H Ca Cl Cl Ca H H Ca Cl Cl Ca H H Ca Cl Cl Ca H H Ca Cl Cl Ca H H Ca Cl", "substrate_atoms": 64, "positions_from_the_learned_potential_A": [[0.92, 8.34, 6.76], [3.19, 2.06, 7.0], [1.07, 8.43, 9.46], [3.02, 1.94, 9.71], [1.06, 2.13, 12.69], [3.17, 0.0, 12.94], [1.06, 2.13, 15.4], [3.17, 0.0, 15.65], [1.06, 0.0, 18.56], [3.17, 2.13, 18.81], [1.06, 0.0, 21.27], [3.17, 2.13, 21.51], [0.77, 2.33, 24.5], [3.13, 4.45, 24.75], [1.02, 2.34, 27.22], [2.99, 0.34, 27.5], [0.92, 4.09, 6.76], [3.19, 6.31, 7.0], [1.07, 4.18, 9.46], [3.02, 6.19, 9.71], [1.06, 6.38, 12.69], [3.17, 4.26, 12.94], [1.06, 6.38, 15.4], [3.17, 4.26, 15.65], [1.06, 4.26, 18.56], [3.17, 6.38, 18.81], [1.06, 4.26, 21.27], [3.17, 6.38, 21.51], [0.86, 6.72, 24.5], [2.97, 0.04, 24.82], [0.85, 6.41, 27.21], [2.88, 4.46, 27.44], [5.15, 8.34, 6.76], [7.42, 2.06, 7.0], [5.3, 8.43, 9.46], [7.25, 1.94, 9.71], [5.29, 2.13, 12.69], [7.4, 0.0, 12.94], [5.29, 2.13, 15.4], [7.4, 0.0, 15.65], [5.29, 0.0, 18.56], [7.4, 2.13, 18.81], [5.29, 0.0, 21.27], [7.4, 2.13, 21.51], [5.07, 2.44, 24.5], [7.21, 4.29, 24.62], [5.1, 2.15, 27.23], [7.11, 0.16, 27.44], [5.15, 4.09, 6.76], [7.42, 6.31, 7.0], [5.3, 4.18, 9.46], [7.25, 6.19, 9.71], [5.29, 6.38, 12.69], [7.4, 4.26, 12.94], [5.29, 6.38, 15.4], [7.4, 4.26, 15.65], [5.29, 4.26, 18.56], [7.4, 6.38, 18.81], [5.29, 4.26, 21.27], [7.4, 6.38, 21.51], [4.97, 6.59, 24.52], [7.35, 0.2, 24.75], [5.25, 6.58, 27.24], [7.22, 4.53, 27.31], [2.95, 0.33, 49.24], [5.49, 7.99, 48.09], [4.64, 1.18, 46.78], [3.79, 7.14, 46.78], [2.94, 0.33, 45.46], [5.48, 7.99, 44.39], [2.95, 0.33, 42.33], [5.48, 7.99, 41.26], [4.64, 1.18, 39.94], [3.79, 7.14, 39.94], [2.95, 0.33, 38.61], [5.48, 7.99, 37.54], [2.95, 0.33, 35.47], [5.49, 7.99, 34.41], [4.64, 1.18, 33.09], [3.79, 7.14, 33.09], [2.95, 0.33, 31.78], [5.48, 8.01, 30.66], [4.64, 5.44, 49.24], [7.18, 4.59, 48.09], [6.33, 6.29, 46.78], [5.48, 3.74, 46.78], [4.64, 5.44, 45.46], [7.18, 4.58, 44.39], [4.64, 5.43, 42.33], [7.18, 4.58, 41.26], [6.33, 6.29, 39.94], [5.48, 3.73, 39.94], [4.64, 5.43, 38.61], [7.18, 4.58, 37.54], [4.64, 5.43, 35.47], [7.17, 4.59, 34.4], [6.33, 6.29, 33.08], [5.48, 3.74, 33.08], [4.63, 5.44, 31.76], [7.18, 4.6, 30.67], [8.02, 7.14, 49.24], [2.1, 6.29, 48.09], [1.25, 7.99, 46.78], [0.41, 5.44, 46.78], [8.02, 7.14, 45.46], [2.1, 6.28, 44.39], [8.02, 7.14, 42.33], [2.1, 6.29, 41.26], [1.25, 7.99, 39.94], [0.41, 5.43, 39.94], [8.02, 7.14, 38.61], [2.1, 6.28, 37.54], [8.02, 7.14, 35.47], [2.1, 6.29, 34.41], [1.25, 7.99, 33.1], [0.41, 5.44, 33.09], [8.03, 7.15, 31.77], [2.12, 6.28, 30.67], [1.26, 3.74, 49.24], [3.79, 2.89, 48.09], [2.94, 4.59, 46.78], [2.1, 2.03, 46.78], [1.25, 3.73, 45.46], [3.79, 2.88, 44.39], [1.26, 3.73, 42.33], [3.79, 2.88, 41.26], [2.95, 4.58, 39.94], [2.1, 2.03, 39.94], [1.26, 3.73, 38.61], [3.79, 2.88, 37.54], [1.26, 3.73, 35.47], [3.79, 2.89, 34.41], [2.95, 4.59, 33.09], [2.1, 2.03, 33.1], [1.26, 3.73, 31.77], [3.78, 2.87, 30.66], [6.33, 2.04, 49.24], [0.41, 1.18, 48.09], [8.02, 2.88, 46.78], [7.17, 0.33, 46.78], [6.33, 2.03, 45.46], [0.41, 1.18, 44.39], [6.33, 2.03, 42.33], [0.41, 1.18, 41.26], [8.02, 2.88, 39.94], [7.18, 0.33, 39.94], [6.33, 2.03, 38.61], [0.41, 1.18, 37.54], [6.33, 2.03, 35.47], [0.41, 1.18, 34.41], [8.02, 2.88, 33.09], [7.17, 0.33, 33.09], [6.32, 2.03, 31.77], [0.41, 1.17, 30.67]], "relaxed_positions_A": [[0.92, 8.34, 6.76], [3.19, 2.06, 7.0], [1.07, 8.43, 9.46], [3.02, 1.94, 9.71], [1.06, 2.13, 12.69], [3.17, 0.0, 12.94], [1.06, 2.13, 15.4], [3.17, 0.0, 15.65], [1.06, 0.0, 18.56], [3.17, 2.13, 18.81], [1.06, 0.0, 21.27], [3.17, 2.13, 21.51], [0.99, 2.31, 24.43], [3.17, 4.27, 24.7], [1.06, 2.14, 27.13], [3.04, 0.15, 27.46], [0.92, 4.09, 6.76], [3.19, 6.31, 7.0], [1.07, 4.18, 9.46], [3.02, 6.19, 9.71], [1.06, 6.38, 12.69], [3.17, 4.26, 12.94], [1.06, 6.38, 15.4], [3.17, 4.26, 15.65], [1.06, 4.26, 18.56], [3.17, 6.38, 18.81], [1.06, 4.26, 21.27], [3.17, 6.38, 21.51], [0.96, 6.54, 24.42], [3.2, 0.05, 24.78], [1.09, 6.44, 27.12], [3.09, 4.44, 27.38], [5.15, 8.34, 6.76], [7.42, 2.06, 7.0], [5.3, 8.43, 9.46], [7.25, 1.94, 9.71], [5.29, 2.13, 12.69], [7.4, 0.0, 12.94], [5.29, 2.13, 15.4], [7.4, 0.0, 15.65], [5.29, 0.0, 18.56], [7.4, 2.13, 18.81], [5.29, 0.0, 21.27], [7.4, 2.13, 21.51], [5.18, 2.27, 24.46], [7.43, 4.31, 24.6], [5.31, 2.17, 27.17], [7.32, 0.16, 27.39], [5.15, 4.09, 6.76], [7.42, 6.31, 7.0], [5.3, 4.18, 9.46], [7.25, 6.19, 9.71], [5.29, 6.38, 12.69], [7.4, 4.26, 12.94], [5.29, 6.38, 15.4], [7.4, 4.26, 15.65], [5.29, 4.26, 18.56], [7.4, 6.38, 18.81], [5.29, 4.26, 21.27], [7.4, 6.38, 21.51], [5.2, 6.57, 24.47], [7.4, 0.02, 24.7], [5.28, 6.39, 27.17], [7.3, 4.39, 27.28], [2.95, 0.33, 49.25], [5.49, 7.99, 48.1], [4.64, 1.18, 46.79], [3.8, 7.14, 46.79], [2.95, 0.33, 45.47], [5.49, 7.98, 44.4], [2.95, 0.32, 42.34], [5.49, 7.98, 41.27], [4.64, 1.18, 39.95], [3.8, 7.13, 39.95], [2.95, 0.32, 38.62], [5.49, 7.98, 37.55], [2.95, 0.32, 35.48], [5.49, 7.98, 34.42], [4.64, 1.17, 33.11], [3.8, 7.13, 33.11], [2.96, 0.32, 31.79], [5.49, 7.99, 30.65], [4.65, 5.44, 49.25], [7.18, 4.58, 48.1], [6.33, 6.28, 46.79], [5.49, 3.73, 46.79], [4.64, 5.43, 45.47], [7.18, 4.58, 44.4], [4.64, 5.43, 42.34], [7.18, 4.58, 41.27], [6.33, 6.28, 39.95], [5.49, 3.73, 39.95], [4.64, 5.43, 38.62], [7.18, 4.58, 37.55], [4.64, 5.43, 35.48], [7.18, 4.58, 34.42], [6.33, 6.29, 33.11], [5.49, 3.73, 33.11], [4.64, 5.44, 31.8], [7.17, 4.59, 30.69], [8.03, 7.14, 49.25], [2.11, 6.29, 48.1], [1.26, 7.99, 46.79], [0.41, 5.43, 46.79], [8.02, 7.13, 45.47], [2.11, 6.28, 44.4], [8.03, 7.13, 42.34], [2.11, 6.28, 41.27], [1.26, 7.98, 39.95], [0.42, 5.43, 39.95], [8.03, 7.13, 38.62], [2.11, 6.28, 37.55], [8.03, 7.13, 35.48], [2.11, 6.28, 34.42], [1.26, 7.98, 33.1], [0.42, 5.43, 33.11], [8.03, 7.14, 31.8], [2.12, 6.27, 30.65], [1.26, 3.73, 49.25], [3.8, 2.88, 48.1], [2.95, 4.58, 46.79], [2.1, 2.03, 46.79], [1.26, 3.73, 45.47], [3.8, 2.88, 44.4], [1.26, 3.73, 42.34], [3.8, 2.88, 41.27], [2.95, 4.58, 39.95], [2.11, 2.02, 39.95], [1.26, 3.73, 38.62], [3.8, 2.88, 37.55], [1.26, 3.73, 35.48], [3.8, 2.88, 34.42], [2.95, 4.58, 33.11], [2.11, 2.02, 33.11], [1.27, 3.72, 31.81], [3.8, 2.87, 30.67], [6.34, 2.03, 49.25], [0.42, 1.18, 48.1], [8.02, 2.88, 46.79], [7.18, 0.33, 46.79], [6.33, 2.03, 45.47], [0.42, 1.17, 44.4], [6.33, 2.03, 42.34], [0.41, 1.18, 41.27], [8.02, 2.88, 39.95], [7.18, 0.32, 39.95], [6.33, 2.03, 38.62], [0.42, 1.17, 37.55], [6.33, 2.03, 35.48], [0.42, 1.17, 34.42], [8.03, 2.87, 33.11], [7.18, 0.32, 33.11], [6.33, 2.02, 31.8], [0.41, 1.17, 30.66]], "largest_force_eV_per_A": 0.049}, "run_times": ["structure search with the learned potential PET-MAD and D3 (154 atoms): 275 s on 16 vCPUs (AMD EPYC).", "r²SCAN+rVV10 potentials and edges of a bulk crystal in our DFT code, 2 runs (4 to 6 atoms): 4 to 6 s each on 16 vCPUs (AMD EPYC).", "HSE06 band edges of a bulk crystal in our DFT code, 2 runs (4 to 6 atoms): 6 to 9 s each on 16 vCPUs (AMD EPYC).", "r²SCAN+rVV10 relaxation of a slab in our DFT code, 3 runs (64 to 154 atoms): 59 to 421 s each on 16 vCPUs (AMD EPYC, Intel Xeon).", "r²SCAN+rVV10 single point of a slab in our DFT code, 3 runs (64 to 154 atoms): 140 to 685 s each on 16 vCPUs (Intel Xeon)."]}